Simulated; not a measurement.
{"formula": "BaAl2SiS6", "space_group": "P1", "property": "band gap", "method": {"name": "HSE06, without phonons or spin–orbit coupling, but for the values that name the coupling", "program": "dft", "known_error": "In our tests on 150 semiconductors to which it gave 1 to 4 eV, HSE06 missed the measured gap by 0.3 eV on average, and was up to about 1 eV too narrow in ionic ones."}, "notes": ["HSE06's band edges were sought on its k-mesh, at points where the ground state's bands lie at or near their edges, and where its own levels pointed to a narrower gap. So a place that symmetry doesn't fix is usually taken from those bands, and is only rough.", "Coordinates of k are in the reciprocal axes of the conventional cell."], "structure": {"cell": {"a": 6.157, "b": 6.241, "c": 6.398, "alpha": 99.28, "beta": 103.82, "gamma": 98.17}, "sites": [["Ba", "1a", 0, 0, 0], ["Al", "1a", 0.5247, 0.3865, 0.8238], ["Al", "1a", 0.7869, 0.5255, 0.4163], ["Si", "1a", 0.3699, 0.8133, 0.556], ["S", "1a", 0.1092, 0.5936, 0.2998], ["S", "1a", 0.2458, 0.1172, 0.5817], ["S", "1a", 0.4219, 0.7231, 0.8681], ["S", "1a", 0.5653, 0.2629, 0.1372], ["S", "1a", 0.6788, 0.858, 0.4637], ["S", "1a", 0.8582, 0.4332, 0.7454]], "relaxed_in": "r²SCAN", "starting_structure": "a guess, made by putting other elements into another crystal's structure, and relaxing or resizing it with learned potentials"}, "values": {"band_gap_eV": 3.83, "gap_type": "indirect", "valence_top_at": "near k = (0.29, 0.29, 0.21)", "conduction_bottom_at": "zone-boundary point k = (0, 0.5, −0.5)", "least_direct_gap_eV": 3.96, "least_direct_gap_at": "zone-boundary point k = (0, 0.5, −0.5)", "band_gap_with_spin_orbit_eV": 3.83}, "ground_state": {"method": "r²SCAN", "program": "dft", "energy_above_hull_meV_per_atom": 0, "band_gap_eV": 3.26, "magnetic_order": "none"}, "notes_on_the_results": {"notes": ["Spin–orbit coupling doesn't change the gap in r²SCAN on this structure, and so is taken not to change HSE06's."]}, "run_times": {"this_property": ["HSE06 single point with band energies (10 atoms, 3×3×3 k-mesh, bands at 8 k-points): 23 s on 16 vCPUs (AMD EPYC).", "r²SCAN+SOC single point with band energies (10 atoms, 48 k-points, with a search for the band edges over many further k-points): 30 s on 16 vCPUs (AMD EPYC).", "Together these used 14 vCPU-minutes.", "Of these, the runs added for a study of the band edges with spin–orbit coupling (methods run: r²SCAN+SOC) used 8.0 vCPU-minutes.", "A calculation may also rest on runs that weren't added for it."]}}